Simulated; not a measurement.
{"series": "Core-level shifts of Nb in monoclinic ZrO₂", "what_changes": "its site, its partner and the charge", "about": "These values are gathered from the members' own records, and the series may have further members that aren't given here. A pair of members is compared in the methods that have both. The methods disagree on it if two put it in opposite orders, each by more than any stated margin, and it's otherwise too close to tell if one is within that margin. Signs are counted likewise. A percentage is null where the mean size is within the margin. Agreement between methods doesn't show that they're right.", "quantities": [{"quantity": "its Nb 3d shift, against the line of Nb_Zr(+1) in the same crystal, in eV", "methods_and_checks": ["Each is a ΔSCF shift in VASP, with a whole core hole, on r²SCAN's structure in a cell of 144 sites, and is positive for a higher binding energy. A small v is a vacancy. This method missed its lab check: r²SCAN's shifts of hosts' atoms were a mean 56% off those measured for the same bonds at surfaces, at interfaces and in films, mostly too large at charged defects and too small at neutral ones, and its shifts of guests were 89% off. That of Si–H in silicon had the wrong sign, and no metal's line was checked."], "members": [{"member": "C_O–Nb_Zr(+3)", "note": "The Nb has 6 O at 1.96 to 2.29 Å and 1 C at 2.03 Å. The empty site of O is of kind 2 of 2, which has 3 Zr at 2.05 to 2.16 Å in the perfect crystal.", "r²SCAN": -0.57, "HSE06": -0.7, "PBEsol": -0.48}, {"member": "C_O–Nb_Zr(-1)", "note": "The Nb has 1 C at 1.93 Å and 6 O at 2.03 to 2.28 Å. The site of O that holds C is of kind 1 of 2, which has 4 Zr at 2.15 to 2.27 Å in the perfect crystal.", "r²SCAN": -2.19, "HSE06": -2.41, "PBEsol": -2.02}, {"member": "Ca_Zr–Nb_Zr(-1)", "note": "The Nb has 7 O at 1.85 to 2.27 Å.", "r²SCAN": -0.5, "HSE06": -0.53, "PBEsol": -0.48}, {"member": "Cl_O–Nb_Zr(-2)", "note": "The Nb has 5 O at 2.03 to 2.25 Å, 1 Cl at 2.46 Å and 1 Zr at 2.74 Å. The site of O that holds Cl is of kind 2 of 2, which has 3 Zr at 2.05 to 2.16 Å in the perfect crystal.", "r²SCAN": -4.86, "HSE06": -5.63, "PBEsol": -4.24}, {"member": "Ga_Zr–Nb_Zr(0)", "note": "The Nb has 7 O at 1.93 to 2.33 Å.", "r²SCAN": -0.39, "HSE06": -0.41, "PBEsol": -0.37}, {"member": "Ge_Zr–Nb_Zr(+1)", "note": "The Nb has 7 O at 1.92 to 2.32 Å.", "r²SCAN": -0.23, "HSE06": -0.24, "PBEsol": -0.22}, {"member": "Ge_Zr–Nb_Zr(-1)", "note": "The Nb has 7 O at 1.92 to 2.30 Å. With the hole the far atoms feel only part of the charge that they do of a hole in the perfect crystal (73% in r²SCAN, 71% in HSE06 and 73% in PBEsol). So some charge may have fallen towards that hole, or another final state may lie close by, and this shift is less sure.", "r²SCAN": -0.89, "HSE06": -0.9, "PBEsol": -0.81}, {"member": "Hf_Zr–Nb_Zr(+1)", "note": "The Nb has 7 O at 1.92 to 2.28 Å.", "r²SCAN": -0.01, "HSE06": -0.01, "PBEsol": -0.01}, {"member": "La_Zr–Nb_Zr(0)", "note": "The Nb has 7 O at 1.88 to 2.26 Å.", "r²SCAN": -0.29, "HSE06": -0.32, "PBEsol": -0.28}, {"member": "Mg_Zr–Nb_Zr(-1)", "note": "The Nb has 7 O at 1.85 to 2.34 Å.", "r²SCAN": -0.47, "HSE06": -0.5, "PBEsol": -0.45}, {"member": "N_O–Nb_Zr(0)", "note": "The Nb has 1 N at 1.95 Å and 6 O at 1.97 to 2.26 Å. The site of O that holds N is of kind 1 of 2, which has 4 Zr at 2.15 to 2.27 Å in the perfect crystal.", "r²SCAN": -0.92, "HSE06": -1.0, "PBEsol": -0.85}, {"member": "Nb_Zr–F_i(0)", "note": "The Nb has 7 O at 1.92 to 2.30 Å.", "r²SCAN": -0.29, "HSE06": -0.3, "PBEsol": -0.28}, {"member": "Nb_Zr–H_i(0)", "note": "The Nb has 1 H at 1.71 Å and 7 O at 1.96 to 2.31 Å.", "r²SCAN": -1.15, "HSE06": -1.34, "PBEsol": -1.1}, {"member": "Nb_Zr–O_i(-1)", "note": "The Nb has 8 O at 1.94 to 2.48 Å.", "r²SCAN": -0.7, "HSE06": -0.76, "PBEsol": -0.66}, {"member": "Nb_Zr–Sc_Zr(0)", "note": "The Nb has 7 O at 1.88 to 2.31 Å.", "r²SCAN": -0.24, "HSE06": -0.26, "PBEsol": -0.23}, {"member": "Nb_Zr–Si_Zr(+1)", "note": "The Nb has 7 O at 1.93 to 2.26 Å.", "r²SCAN": -0.35, "HSE06": -0.38, "PBEsol": -0.32}, {"member": "Nb_Zr–Sr_Zr(-1)", "note": "The Nb has 7 O at 1.84 to 2.26 Å.", "r²SCAN": -0.51, "HSE06": -0.55, "PBEsol": -0.49}, {"member": "Nb_Zr–Y_Zr(0)", "note": "The Nb has 7 O at 1.89 to 2.27 Å.", "r²SCAN": -0.26, "HSE06": -0.27, "PBEsol": -0.25}, {"member": "Nb_Zr–v_O(+1)", "note": "The Nb has 6 O at 1.90 to 2.31 Å. The empty site of O is of kind 2 of 2, which has 3 Zr at 2.05 to 2.16 Å in the perfect crystal.", "r²SCAN": -1.6, "HSE06": -1.97, "PBEsol": -1.39}, {"member": "Nb_Zr–v_Zr(-3)", "note": "The Nb has 7 O at 1.81 to 2.40 Å.", "r²SCAN": -1.11, "HSE06": -1.18, "PBEsol": -1.08}], "agreement": {"margin": 0.1, "all methods": {"on_each_member's_sign": {"agree": 19, "disagree": 0, "too_close_to_tell": 1}, "on_each_pair's_order": {"agree": 162, "disagree": 0, "too_close_to_tell": 28}}, "HSE06 against r²SCAN": {"on_each_member's_sign": {"agree": 19, "disagree": 0, "too_close_to_tell": 1}, "on_each_pair's_order": {"agree": 164, "disagree": 0, "too_close_to_tell": 26}, "mean_difference": -0.106, "mean_absolute_difference_as_percent_of_the_mean_size": 12.2, "mean_absolute_difference_in_changes_between_members_as_percent_of_their_mean_size": 16.1}, "PBEsol against r²SCAN": {"on_each_member's_sign": {"agree": 19, "disagree": 0, "too_close_to_tell": 1}, "on_each_pair's_order": {"agree": 163, "disagree": 0, "too_close_to_tell": 27}, "mean_difference": 0.076, "mean_absolute_difference_as_percent_of_the_mean_size": 8.7, "mean_absolute_difference_in_changes_between_members_as_percent_of_their_mean_size": 11.4}}}]}